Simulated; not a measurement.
{"subject": "a clean grain boundary", "material": "TiN (rock salt)", "boundary": "Σ51 (117)[1-10] symmetric tilt boundary", "method": "Plane-wave PAW DFT in our DFT code, at 0 K, without vibrations or spin–orbit coupling. The cell is a periodic bicrystal of 80 atoms, with two equivalent boundaries about 13 Å apart. r²SCAN relaxed its atoms (to 0.01 eV/Å, from a shaken start in place of the program's test for saddles) and its third vector, with the other two held at r²SCAN's bulk lattice. The boundary's energy is the bicrystal's excess over the perfect crystal, on the same k-points in the plane. The work of separation is the energy to part one boundary into two faces in 2 times its repeat, so it has no plastic work and no larger reconstruction. The faces are as the cut leaves them, and may keep part of the boundary. They may also be rough, or rebuild within that repeat as they relax. r²SCAN relaxed the faces on a coarser mesh, and their energy is on one as fine as the bicrystal's. The values in PBEsol and RPBE are single points on r²SCAN's structures, scaled evenly to each method's own bulk volume. The bicrystal's mesh has 104 k-points, a Gaussian smearing of 0.15 eV is extrapolated to none, and the smooth cutoff's middle is 510 eV in r²SCAN, 480 eV in PBEsol and 480 eV in RPBE. The search for lower electronic states was on for these energies.", "search": "Potentials only proposed the structures. 426 trials, many with annealing, varied the grains' slide and the boundary's number of atoms, in repeats of up to 2 coincidence cells, at the crystal's own composition. Most ran on the learned potential NEP89, and the learned potential PET-MAD ranked the best. The first two searches, which were independent, ended on the same energy. r²SCAN relaxed 4 candidates, and this is the lowest that ended soundly, or the simplest within 0.003 J/m² plus 0.7% of it. The cut is the weakest that the potential found in 508 trials, in the boundary's own repeat and a larger one. It tried flat and wavy cuts, and others from annealing which side each atom goes to, on a fitted count of broken bonds.", "lab_check": "Our energies of conducting compounds' boundaries have no lab check, as we found no usable measurement.", "our_tests": "These are of samples from all our crystals. Of 62 boundaries searched again, about three times as long and from other seeds, 4 fell by 3 to 5% in energy and no other by over 1%. In 30, grains 1.7 times as thick changed the energy by 1.3% on average (at most 6.5%), and the excess volume by 0.03 Å (10% of its mean). Relaxing 13 again, with no symmetry and the program's own tolerances and test for saddles, left 12 within 0.5%, while one grain of the other transformed. On six, VASP's r²SCAN was within 3% of our DFT code's in the work of separation, and in the energy within 4%, or 0.003 J/m² for a twin of 0.02.", "doubts": ["Its work of separation is an upper bound, as a larger repeat or a further search may find a weaker cut."], "geometry": {"relation": "The upper grain is the lower one turned by 180° about the boundary's normal.", "disorientation_deg": 22.8, "lower_grain's_directions": {"x": "[1-10]", "y": "[77-2]"}, "r²SCAN_lattice_constants_A": [4.232, 4.232, 4.232], "in_series": ["symmetric tilt about [1-10], at 22.8° (the tilt angle, which is 0° on (001))"]}, "boundary_energy_J_m2": {"r²SCAN": 2.409, "PBEsol": 2.537, "RPBE": 1.902}, "work_of_separation_J_m2": {"r²SCAN": 1.44, "PBEsol": 1.42, "RPBE": 0.9}, "agreement": "The methods agree on the sign of the boundary's energy, and span 26% of r²SCAN's value. The methods agree on the sign of the work of separation, and span 38% of r²SCAN's value.", "r²SCAN_plain_faces": {"about": "r²SCAN relaxed the perfect crystal's slab, 14 Å thick or more and in its smallest repeat, at the flat cut on this plane that the potential found weakest. Where the grains' planes differ, it's the mean of their two slabs. They weren't rebuilt, and here lie well above the faces that the boundary's own cut leaves. The work to those faces is the work of that cleaving less the boundary's energy.", "work_of_cleaving_the_perfect_crystal_J_m2": 4.05, "work_of_separation_to_those_faces_J_m2": 1.64}, "r²SCAN_form": {"about": "A bond joins unlike atoms within 2.64 Å, so any between like atoms go uncounted. An atom is disturbed if its nearest shells, of twelve or more atoms, lie, as a root mean square, over a tenth of the shortest bond from their places in either grain. A hole's radius is the distance from its middle to the nearest nucleus. Counts are for one boundary.", "excess_volume_A3_per_A2": 1.14, "repeat_in_coincidence_cells": 1, "repeat's_area_A2": 32.0, "the_boundary's_plane_is": "no mirror or glide plane", "disturbed_atoms_per_nm2": 50.0, "net_bonds_missing_per_nm2": 18.8, "bonds_cut_in_separation_per_nm2": 12.5, "shortest_distances_A": {"bicrystal": {"N–N": 2.81, "N–Ti": 1.86, "Ti–Ti": 2.84}, "bulk": {"N–N": 2.99, "N–Ti": 2.12, "Ti–Ti": 2.99}}, "roomiest_hole's_radius_A": {"bicrystal": 2.7, "bulk": 1.83}}, "r²SCAN_sites": {"about": "The 12 most disturbed of the boundary's unlike sites, and then the bulk's.", "columns": ["element", "height_over_the_boundary_A", "in_each_repeat", "bonds", "shortest_bond_A", "mean_bond_A", "voronoi_volume_A3", "bader_charge_e"], "rows": [["Ti", -0.78, 1, 4, 1.86, 1.99, 13.0, 1.56], ["N", 1.07, 1, 4, 1.86, 1.98, 13.2, -1.57], ["Ti", 2.46, 1, 5, 1.99, 2.08, 13.2, 1.86], ["N", -2.01, 1, 5, 2.08, 2.11, 15.1, -1.78], ["Ti", -1.85, 1, 5, 1.99, 2.08, 12.2, 1.85], ["N", 1.96, 1, 5, 2.09, 2.12, 14.2, -1.78], ["Ti", -2.41, 1, 5, 2.06, 2.11, 12.5, 1.59], ["N", 2.69, 1, 5, 2.09, 2.09, 12.7, -1.72], ["Ti", 1.79, 1, 5, 2.02, 2.09, 11.2, 1.86], ["N", -1.34, 1, 5, 2.1, 2.13, 12.4, -1.79], ["Ti", 2.89, 1, 6, 1.91, 2.1, 9.3, 1.93], ["N", -2.74, 1, 6, 2.02, 2.11, 9.4, -1.89], ["Ti", "bulk", null, 6, 2.12, 2.12, 9.5, 1.83], ["N", "bulk", null, 6, 2.12, 2.12, 9.5, -1.83]]}, "r²SCAN_other_forms": [{"repeat_in_coincidence_cells": 1, "boundary_energy_J_m2": 2.415, "excess_volume_A3_per_A2": 0.82}, {"repeat_in_coincidence_cells": 2, "boundary_energy_J_m2": 2.546, "excess_volume_A3_per_A2": 1.04}], "r²SCAN_structure": {"about": "The relaxed bicrystal, in Cartesian Å. One boundary lies at z = 12.99, and the other at about 0.", "cell": [[2.993, 0.0, 0.0], [1.496, 10.686, 0.0], [0.0, 0.0, 25.985]], "atoms": ["N 2.99 8.87 1.07", "Ti 1.50 10.30 1.24", "N 1.50 1.13 1.29", "Ti 2.99 2.55 1.79", "N 1.50 4.01 1.96", "Ti 2.99 5.41 2.46", "N 1.50 6.86 2.69", "Ti 2.99 8.30 2.89", "N 1.50 9.83 3.25", "Ti 1.50 0.62 3.50", "N 2.99 2.10 3.75", "Ti 1.50 3.55 4.10", "N 2.99 5.02 4.41", "Ti 1.50 6.49 4.76", "N 2.99 7.94 5.04", "Ti 1.50 9.42 5.28", "N 1.50 0.19 5.59", "Ti 2.99 1.67 5.83", "N 1.50 3.12 6.17", "Ti 2.99 4.59 6.45", "N 1.50 6.06 6.80", "Ti 2.99 7.52 7.14", "N 1.50 9.00 7.38", "Ti 2.99 10.45 7.68", "N 2.99 1.25 7.92", "Ti 1.50 2.71 8.27", "N 2.99 4.18 8.55", "Ti 1.50 5.65 8.84", "N 2.99 7.11 9.20", "Ti 1.50 8.59 9.47", "N 2.99 10.02 9.78", "Ti 2.99 0.82 9.98", "N 1.50 2.32 10.25", "Ti 2.99 3.85 10.58", "N 1.50 5.23 10.98", "Ti 2.99 6.70 11.14", "N 1.50 8.10 11.65", "Ti 2.99 9.56 11.88", "N 2.99 0.38 12.08", "Ti 1.50 1.76 12.21", "N 1.50 1.82 14.06", "Ti 2.99 0.39 14.23", "N 2.99 9.56 14.28", "Ti 1.50 8.13 14.78", "N 2.99 6.68 14.95", "Ti 1.50 5.27 15.45", "N 2.99 3.83 15.68", "Ti 1.50 2.39 15.89", "N 2.99 0.86 16.24", "Ti 2.99 10.07 16.49", "N 1.50 8.59 16.74", "Ti 2.99 7.14 17.09", "N 1.50 5.67 17.40", "Ti 2.99 4.20 17.76", "N 1.50 2.75 18.04", "Ti 2.99 1.27 18.27", "N 2.99 10.49 18.58", "Ti 1.50 9.02 18.82", "N 2.99 7.56 19.16", "Ti 1.50 6.09 19.44", "N 2.99 4.63 19.79", "Ti 1.50 3.16 20.13", "N 2.99 1.69 20.37", "Ti 1.50 0.23 20.67", "N 1.50 9.44 20.91", "Ti 2.99 7.97 21.26", "N 1.50 6.51 21.55", "Ti 2.99 5.03 21.83", "N 1.50 3.57 22.19", "Ti 2.99 2.09 22.47", "N 1.50 0.67 22.78", "Ti 1.50 9.86 22.97", "N 2.99 8.36 23.24", "Ti 1.50 6.84 23.58", "N 2.99 5.45 23.98", "Ti 1.50 3.98 24.14", "N 2.99 2.59 24.65", "Ti 1.50 1.13 24.87", "N 1.50 10.30 25.07", "Ti 2.99 8.93 25.20"]}, "run_times": ["search for the boundary's low forms, on the learned potential NEP89 (in LAMMPS) and the learned potential PET-MAD, 2 runs: 337 to 398 s each on 16 vCPUs (AMD EPYC).", "r²SCAN relaxation of the bulk, in our DFT code (2 atoms): 16 s on 16 vCPUs (AMD EPYC).", "r²SCAN relaxation of one form of the boundary, with single points of it and of the perfect crystal, in our DFT code, 3 runs (80 atoms): 370 to 522 s each on 16 vCPUs (AMD EPYC, AMD EPYC 9755, Intel Xeon 6975P-C).", "r²SCAN relaxation of one form of the boundary, with single points of it and of the perfect crystal, in our DFT code (160 atoms): 826 s on 32 vCPUs (AMD EPYC 9755).", "r²SCAN single points of the bicrystal and the perfect crystal, in our DFT code, 2 runs (80 atoms): 833 to 1,314 s each on 16 vCPUs (AMD EPYC, Intel Xeon).", "search for the weakest cut, on the learned potential PET-MAD, 2 runs (80 to 160 atoms): 97 to 185 s each on 16 vCPUs (AMD EPYC).", "r²SCAN relaxation and single point of the cleaved cell, in our DFT code, 2 runs (48 to 80 atoms): 2,014 to 4,301 s each on 16 vCPUs (Intel Xeon).", "search for the weakest cut, by annealing on broken bonds and then on the learned potential PET-MAD, 2 runs (80 to 160 atoms): 141 to 194 s each on 16 vCPUs (Intel Xeon).", "r²SCAN relaxation and single point of the cleaved cell, in our DFT code (160 atoms): 103 s on one H100.", "PBEsol relaxation of the bulk, in our DFT code (2 atoms): 14 s on 16 vCPUs (AMD EPYC).", "PBEsol single points of the bicrystal and the perfect crystal, in our DFT code (80 atoms): 362 s on 16 vCPUs (AMD EPYC).", "PBEsol single point of the cleaved cell, in our DFT code (160 atoms): 45 s on one H100.", "RPBE relaxation of the bulk, in our DFT code (2 atoms): 17 s on 16 vCPUs (AMD EPYC).", "RPBE single points of the bicrystal and the perfect crystal, in our DFT code (80 atoms): 436 s on 16 vCPUs (AMD EPYC).", "RPBE single point of the cleaved cell, in our DFT code (160 atoms): 55 s on one H100.", "r²SCAN single points of the bicrystal and the perfect crystal, in our DFT code (160 atoms): 60 s on one H100.", "search for the perfect crystal's weakest flat cut, on the learned potential PET-MAD (48 atoms): 28 s on 8 vCPUs (AMD EPYC)."]}